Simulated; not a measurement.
{"series": "Diffusion of Li along interfaces of Mo (bcc)", "what_changes": "the liner or cap", "about": "These values are gathered from the members' own records, and the series may have further members that aren't given here. A pair of members is compared in the methods that have both. The methods disagree on it if two put it in opposite orders, each by more than any stated margin, and it's otherwise too close to tell if one is within that margin. Signs are counted likewise. A percentage is null where the mean size is within the margin. Agreement between methods doesn't show that they're right.", "quantities": [{"quantity": "activation energy in the easiest direction, in eV", "methods_and_checks": ["r²SCAN forms and saddles in the DFT code, from a learned potential's search, with the other methods as single points on those structures, scaled to their own lattices. They're at 0 K, with one defect in a small periodic cell. Each activation energy counts from the lowest state in its own cell, so an interface that binds the mover can have a higher one than the crystal and still carry more. H, B, C, N and O were made to travel only as interstitials. Guests weren't tried inside the liner or cap. This sort missed its lab check, of activation energies along wires' interfaces. Differences between liners or caps were off by 0.39 eV, or 128% of their measured size. Real liners and caps are often amorphous, and ours are crystals."], "members": [{"member": "coincidence interface of Mo(001) with TiN(001)", "r²SCAN": 2.72, "PBEsol": 2.82, "RPBE": 2.45}, {"member": "coincidence interface of Mo(110) with Ti-terminated TiN(111)", "r²SCAN": 3.48, "PBEsol": 3.56, "RPBE": 3.52}], "agreement": {"margin": 0.05, "all methods": {"on_each_member's_sign": {"agree": 2, "disagree": 0}, "on_each_pair's_order": {"agree": 1, "disagree": 0}}, "PBEsol against r²SCAN": {"on_each_member's_sign": {"agree": 2, "disagree": 0}, "on_each_pair's_order": {"agree": 1, "disagree": 0}, "mean_difference": 0.09, "mean_absolute_difference_as_percent_of_the_mean_size": 2.9, "mean_absolute_difference_in_changes_between_members_as_percent_of_their_mean_size": 2.6}, "RPBE against r²SCAN": {"on_each_member's_sign": {"agree": 2, "disagree": 0}, "on_each_pair's_order": {"agree": 1, "disagree": 0}, "mean_difference": -0.115, "mean_absolute_difference_as_percent_of_the_mean_size": 5.0, "mean_absolute_difference_in_changes_between_members_as_percent_of_their_mean_size": 40.8}}}, {"quantity": "segregation energy of the lowest state, in eV (negative where it's bound)", "methods_and_checks": ["r²SCAN forms and saddles in the DFT code, from a learned potential's search, with the other methods as single points on those structures, scaled to their own lattices. They're at 0 K, with one defect in a small periodic cell. Each activation energy counts from the lowest state in its own cell, so an interface that binds the mover can have a higher one than the crystal and still carry more. H, B, C, N and O were made to travel only as interstitials. Guests weren't tried inside the liner or cap. This sort missed its lab check, of activation energies along wires' interfaces. Differences between liners or caps were off by 0.39 eV, or 128% of their measured size. Real liners and caps are often amorphous, and ours are crystals."], "members": [{"member": "coincidence interface of Mo(001) with TiN(001)", "r²SCAN": -1.55, "PBEsol": -1.49, "RPBE": -1.38}, {"member": "coincidence interface of Mo(110) with Ti-terminated TiN(111)", "r²SCAN": 0.16, "PBEsol": 0.19, "RPBE": 0.18}], "agreement": {"margin": 0.05, "all methods": {"on_each_member's_sign": {"agree": 2, "disagree": 0}, "on_each_pair's_order": {"agree": 1, "disagree": 0}}, "PBEsol against r²SCAN": {"on_each_member's_sign": {"agree": 2, "disagree": 0}, "on_each_pair's_order": {"agree": 1, "disagree": 0}, "mean_difference": 0.045, "mean_absolute_difference_as_percent_of_the_mean_size": 5.3, "mean_absolute_difference_in_changes_between_members_as_percent_of_their_mean_size": 1.8}, "RPBE against r²SCAN": {"on_each_member's_sign": {"agree": 2, "disagree": 0}, "on_each_pair's_order": {"agree": 1, "disagree": 0}, "mean_difference": 0.095, "mean_absolute_difference_as_percent_of_the_mean_size": 11.1, "mean_absolute_difference_in_changes_between_members_as_percent_of_their_mean_size": 8.8}}}, {"quantity": "activation energy in the easiest direction less the perfect crystal's, in eV", "methods_and_checks": ["r²SCAN forms and saddles in the DFT code, from a learned potential's search, with the other methods as single points on those structures, scaled to their own lattices. They're at 0 K, with one defect in a small periodic cell. Each activation energy counts from the lowest state in its own cell, so an interface that binds the mover can have a higher one than the crystal and still carry more. H, B, C, N and O were made to travel only as interstitials. Guests weren't tried inside the liner or cap. This sort missed its lab check, of activation energies along wires' interfaces. Differences between liners or caps were off by 0.39 eV, or 128% of their measured size. Real liners and caps are often amorphous, and ours are crystals."], "members": [{"member": "coincidence interface of Mo(001) with TiN(001)", "r²SCAN": -1.69, "PBEsol": -1.44, "RPBE": -1.52}, {"member": "coincidence interface of Mo(110) with Ti-terminated TiN(111)", "r²SCAN": -0.92, "PBEsol": -0.7, "RPBE": -0.45}], "agreement": {"margin": 0.05, "all methods": {"on_each_member's_sign": {"agree": 2, "disagree": 0}, "on_each_pair's_order": {"agree": 1, "disagree": 0}}, "PBEsol against r²SCAN": {"on_each_member's_sign": {"agree": 2, "disagree": 0}, "on_each_pair's_order": {"agree": 1, "disagree": 0}, "mean_difference": 0.235, "mean_absolute_difference_as_percent_of_the_mean_size": 18.0, "mean_absolute_difference_in_changes_between_members_as_percent_of_their_mean_size": 3.9}, "RPBE against r²SCAN": {"on_each_member's_sign": {"agree": 2, "disagree": 0}, "on_each_pair's_order": {"agree": 1, "disagree": 0}, "mean_difference": 0.32, "mean_absolute_difference_as_percent_of_the_mean_size": 24.5, "mean_absolute_difference_in_changes_between_members_as_percent_of_their_mean_size": 39.0}}}, {"quantity": "activation energy of that mover's dilute flux in the easiest direction less the perfect crystal's, in eV (with the segregation energy counted)", "methods_and_checks": ["r²SCAN forms and saddles in the DFT code, from a learned potential's search, with the other methods as single points on those structures, scaled to their own lattices. They're at 0 K, with one defect in a small periodic cell. Each activation energy counts from the lowest state in its own cell, so an interface that binds the mover can have a higher one than the crystal and still carry more. H, B, C, N and O were made to travel only as interstitials. Guests weren't tried inside the liner or cap. This sort missed its lab check, of activation energies along wires' interfaces. Differences between liners or caps were off by 0.39 eV, or 128% of their measured size. Real liners and caps are often amorphous, and ours are crystals."], "members": [{"member": "coincidence interface of Mo(001) with TiN(001)", "r²SCAN": -3.24, "PBEsol": -2.93, "RPBE": -2.9}, {"member": "coincidence interface of Mo(110) with Ti-terminated TiN(111)", "r²SCAN": -0.75, "PBEsol": -0.51, "RPBE": -0.27}], "agreement": {"margin": 0.05, "all methods": {"on_each_member's_sign": {"agree": 2, "disagree": 0}, "on_each_pair's_order": {"agree": 1, "disagree": 0}}, "PBEsol against r²SCAN": {"on_each_member's_sign": {"agree": 2, "disagree": 0}, "on_each_pair's_order": {"agree": 1, "disagree": 0}, "mean_difference": 0.275, "mean_absolute_difference_as_percent_of_the_mean_size": 13.8, "mean_absolute_difference_in_changes_between_members_as_percent_of_their_mean_size": 2.8}, "RPBE against r²SCAN": {"on_each_member's_sign": {"agree": 2, "disagree": 0}, "on_each_pair's_order": {"agree": 1, "disagree": 0}, "mean_difference": 0.41, "mean_absolute_difference_as_percent_of_the_mean_size": 20.6, "mean_absolute_difference_in_changes_between_members_as_percent_of_their_mean_size": 5.6}}}]}